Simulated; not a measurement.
{"formula": "NpTeCl", "space_group": "Pmmn", "property": "magnetic ordering temperature, exchange couplings and magnons", "method": {"name": "r²SCAN linear response, with a classical Monte Carlo", "program": "The DFT code and UppASD 6.0.2", "known_error": "Our tests had too few crystals with such spins to give its error."}, "notes": ["These values belong to the calculated collinear order, which may well not be the real one, and another order would have others.", "The spins are turned slightly, with all the electrons free to relax, and the energy is mapped on E = −Σ J e·e over pairs of unit vectors, so a positive J favours parallel spins.", "The response is on a k-mesh of 54 points, with 132 empty bands and a smearing of 0.05 eV.", "The Curie–Weiss temperature is much rougher than an ordering temperature, and can have the wrong sign where couplings compete.", "With the same couplings, quantum spins S would have mean-field and Curie–Weiss temperatures (S + 1)/S times as large as these classical ones.", "The remaining notes are on the crystal's structure and ground state.", "A partly filled 5f shell has several states in r²SCAN, and a calculation can end in one that is up to 0.1 eV per atom above the lowest, with another gap and another ranking of the magnetic orders.", "The ground state's moments on neptunium are the spins alone, without the orbital moments that spin–orbit coupling brings. The real moments on neptunium, and their order, may be quite different, or they may vanish.", "r²SCAN puts the filled 5f levels of neptunium too high and the empty ones too low, so the real gap may be much wider than r²SCAN's.", "With spin–orbit coupling a gap in r²SCAN+rVV10 is usually too narrow, so it needn't be nearer the real one than the gap without.", "r²SCAN+rVV10 can choose the wrong magnetic order, or give one to a crystal that really has none."], "caution": "Some of these results are doubtful; see the notes after them.", "values": {"neel_temperature_K": null}, "structure": {"origin_choice": 2, "cell": {"a": 4.348, "b": 6.209, "c": 7.858}, "sites": [["Np", "2a", 0.25, 0.25, 0.1697], ["Te", "2b", 0.25, 0.75, 0.1239], ["Cl", "2b", 0.25, 0.75, 0.6138]], "relaxed_in": "r²SCAN+rVV10", "starting_structure": "a guess, made by putting other elements into a structure that a learned potential had relaxed, and scaling its cell"}, "ground_state": {"method": "r²SCAN+rVV10", "program": "dft", "energy_above_hull_meV_per_atom": 97, "magnetic_order": "antiferromagnetic", "kind_of_order_is_decided_in_this_method": false}, "notes_on_the_results": {"notes": ["Because of the f moments of Np, none of the figures below is given as a value.", "In this calculation it is an insulator. Its spins are Np 3.98 μB, with what they induce around them. Spin–orbit coupling is left out, and the functional describes the f moments of Np badly, so what follows may be far from the truth.", "The chief couplings in meV, each with the first atom's number of such neighbours and how their spins lie: Np–Np +0.94 (2 at 4.35 Å, opposed), +1.48 (4 at 4.63 Å, half opposed), +0.40 (2 at 6.21 Å, parallel), +0.04 (4 at 7.58 Å, opposed), −0.06 (4 at 7.70 Å, half opposed), −0.06 (2 at 7.86 Å, parallel), +0.12 (4 at 9.93 Å, half opposed).", "All of one atom's couplings add up to: Np −0.58 meV. In such a sum each counts as positive where it favours this order. The model fades them out between 7 and 14 Å, and each sum is of the faded ones, though the chief couplings are given whole. Pairs that the crystal's symmetry relates have different couplings in this order, which no Heisenberg model on a rigid lattice would give. One cause may be that the order strains the cell, so that the pairs' lengths differ from those listed by up to 0.02 Å. The couplings are therefore averaged, and then add up to: Np −1.37 meV. In the model, parallel spins lie 5.1 meV per spin below this order, with the structure held.", "Cooled in UppASD, the model ends in another collinear order, 5.1 meV per spin below this order. In that state the Np–Np pairs at 4.35 Å that are opposed in this order have a mean cosine of +1.00, and the Np–Np pairs at 4.63 Å that are opposed in this order have a mean cosine of +1.00. That is for the averaged couplings. With those that were calculated, a small turn lowers this order's energy markedly, so a canted state or another order may lie lower.", "In a classical Monte Carlo (UppASD) the cooled state orders at 18 K, against 34 K in mean field. That state isn't the collinear order that was calculated. Couplings from small turns may not hold so far from the calculated order, so they suggest only that turning some spins would lower it. In one direction its order has next to no stiffness, since its layers or chains are hardly coupled or since couplings cancel, and a lone layer or chain of such spins never quite orders. So the Monte Carlo's figure is only an estimate: the temperature at which the order spreads across the finite sample that was simulated, or across one of its layers. Whether and where the real crystal orders would depend on its anisotropy and on quantum fluctuations, which are left out. The Curie–Weiss temperature is +34 K for these classical spins.", "In our tests this response put near neighbours' couplings up to about 4 meV too far in favour of the order that it started from. With couplings as weak as these, that can decide whether the order is stable, and raise its temperature and its magnons' energies and speeds.", "The remaining notes are on the crystal's structure and ground state.", "The crystal's relaxation moved far from the starting structure.", "In its magnetic order, a distortion strains the crystal by up to 0.5% and shifts atoms by up to 0.02 Å, which is averaged out in the structure that is given.", "Its orders lie further apart than couplings of spins could put them, mostly by their fillings of the 5f orbitals, so the order is in doubt."]}, "run_times": {"this_property": ["r²SCAN single point (12 atoms, 48 k-points, spin-polarised, light settings): 2.8 min on 4 vCPUs (Intel Xeon).", "r²SCAN single point with exchange couplings (12 atoms, 54 k-points, spin-polarised): 7.6 min on 16 vCPUs (Intel Xeon).", "UppASD, classical Heisenberg Monte Carlo temperature scan with the model's ground state (4 spins and 208 couplings per cell, supercells of some thousands of spins): 52 s on 16 vCPUs (AMD EPYC).", "Together these used 2.4 vCPU-hours."]}}